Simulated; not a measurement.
{"series": "Core-level shifts of the host's atoms around a guest on a site of S next to Ti on a site of Mo in bulk 2H-MoS₂", "what_changes": "the guest and the charge, and with them at times the shape or the kind of site", "about": "These values are gathered from the members' own records, and the series may have further members that aren't given here. A pair of members is compared in the methods that have both. The methods disagree on it if two put it in opposite orders, each by more than any stated margin, and it's otherwise too close to tell if one is within that margin. Signs are counted likewise. A percentage is null where the mean size is within the margin. Agreement between methods doesn't show that they're right.", "quantities": [{"quantity": "the S 2p shift of any S that is bonded to H, or else of the defect's own S, or else of the one whose bonds it changes most, or if our count of bonds finds none, of the one within 5.5 Å that has the largest initial-state shift, against its own site in the perfect crystal (or, if it's on none, the mean of the sites), in eV", "methods_and_checks": ["Each is a ΔSCF shift in VASP, with a whole core hole, on r²SCAN's structure in a cell of 120 sites, and is positive for a higher binding energy. A small v is a vacancy. This method missed its lab check: r²SCAN's shifts of hosts' atoms were a mean 56% off those measured for the same bonds at surfaces, at interfaces and in films, mostly too large at charged defects and too small at neutral ones, and its shifts of guests were 89% off. That of Si–H in silicon had the wrong sign, and no metal's line was checked. In our tests on a few gas molecules, the frozen core of this PAW file for S made S 2p shifts about 6% larger than all-electron ΔSCF's in PySCF."], "members": [{"member": "C_S–Ti_Mo(0)", "note": "The S is on or near a site of its own, 2.0 Å from the nearest part of the defect, and has 1 C at 2.01 Å, 2 Mo at 2.42 Å and 1 Ti at 2.43 Å. Another S's initial-state shift in r²SCAN is the other way, -0.44 eV against this one's +0.57. With the hole the lowest empty level lies only 0.16 eV in r²SCAN and 0.14 eV in PBEsol above the highest filled one, at this k-point. So some charge may have fallen towards that hole, or another final state may lie close by, and this shift is less sure.", "r²SCAN": 0.55, "HSE06": 0.63, "PBEsol": 0.5}, {"member": "F_S–Ti_Mo(-1)", "note": "The S is on or near a site of its own, 2.4 Å from the nearest part of the defect, and has 1 Ti at 2.39 Å and 2 Mo at 2.41 to 2.42 Å.", "r²SCAN": -0.91, "HSE06": -0.94, "PBEsol": -0.88}], "agreement": {"margin": 0.1, "all methods": {"on_each_member's_sign": {"agree": 2, "disagree": 0}, "on_each_pair's_order": {"agree": 1, "disagree": 0}}, "HSE06 against r²SCAN": {"on_each_member's_sign": {"agree": 2, "disagree": 0}, "on_each_pair's_order": {"agree": 1, "disagree": 0}, "mean_difference": 0.025, "mean_absolute_difference_as_percent_of_the_mean_size": 7.5, "mean_absolute_difference_in_changes_between_members_as_percent_of_their_mean_size": 7.5}, "PBEsol against r²SCAN": {"on_each_member's_sign": {"agree": 2, "disagree": 0}, "on_each_pair's_order": {"agree": 1, "disagree": 0}, "mean_difference": -0.01, "mean_absolute_difference_as_percent_of_the_mean_size": 5.5, "mean_absolute_difference_in_changes_between_members_as_percent_of_their_mean_size": 5.5}}}, {"quantity": "the Mo 3d shift of the defect's own Mo, or else of the one whose bonds it changes most, or if our count of bonds finds none, of the one within 5.5 Å that has the largest initial-state shift, against its own site in the perfect crystal (or, if it's on none, the mean of the sites), in eV", "methods_and_checks": ["Each is a ΔSCF shift in VASP, with a whole core hole, on r²SCAN's structure in a cell of 120 sites, and is positive for a higher binding energy. A small v is a vacancy. This method missed its lab check: r²SCAN's shifts of hosts' atoms were a mean 56% off those measured for the same bonds at surfaces, at interfaces and in films, mostly too large at charged defects and too small at neutral ones, and its shifts of guests were 89% off. That of Si–H in silicon had the wrong sign, and no metal's line was checked. In our test on one pair of gas molecules, the frozen core of this PAW file for Mo made the Mo 3d shift 7% larger than all-electron ΔSCF's in PySCF."], "members": [{"member": "Cl_S–Ti_Mo(-1)", "note": "The Mo is on or near a site of its own, 2.5 Å from the nearest part of the defect, and has 5 S at 2.38 to 2.40 Å and 1 Cl at 2.47 Å.", "r²SCAN": -0.4, "HSE06": -0.42, "PBEsol": -0.37}, {"member": "N_S–Ti_Mo(-1)", "note": "The Mo is on or near a site of its own, 2.0 Å from the nearest part of the defect, and has 1 N at 1.98 Å and 5 S at 2.40 to 2.43 Å.", "r²SCAN": -0.49, "HSE06": -0.47, "PBEsol": -0.48}, {"member": "O_S–Ti_Mo(-2)", "note": "The Mo is on or near a site of its own, 2.1 Å from the nearest part of the defect, and has 1 O at 2.06 Å and 5 S at 2.39 to 2.41 Å.", "r²SCAN": -0.76, "HSE06": -0.79, "PBEsol": -0.72}, {"member": "O_S–Ti_Mo(0)", "note": "The Mo is on or near a site of its own, 2.0 Å from the nearest part of the defect, and has 1 O at 2.05 Å and 5 S at 2.39 to 2.41 Å.", "r²SCAN": -0.04, "HSE06": 0.01, "PBEsol": -0.04}, {"member": "Se_S–Ti_Mo(-2)", "note": "The Mo is on or near a site of its own, 2.5 Å from the nearest part of the defect, and has 5 S at 2.39 to 2.40 Å and 1 Se at 2.52 Å.", "r²SCAN": -1.05, "HSE06": -1.09, "PBEsol": -1.01}], "agreement": {"margin": 0.1, "all methods": {"on_each_member's_sign": {"agree": 4, "disagree": 0, "too_close_to_tell": 1}, "on_each_pair's_order": {"agree": 9, "disagree": 0, "too_close_to_tell": 1}}, "HSE06 against r²SCAN": {"on_each_member's_sign": {"agree": 4, "disagree": 0, "too_close_to_tell": 1}, "on_each_pair's_order": {"agree": 9, "disagree": 0, "too_close_to_tell": 1}, "mean_difference": -0.004, "mean_absolute_difference_as_percent_of_the_mean_size": 5.8, "mean_absolute_difference_in_changes_between_members_as_percent_of_their_mean_size": 9.7}, "PBEsol against r²SCAN": {"on_each_member's_sign": {"agree": 4, "disagree": 0, "too_close_to_tell": 1}, "on_each_pair's_order": {"agree": 9, "disagree": 0, "too_close_to_tell": 1}, "mean_difference": 0.024, "mean_absolute_difference_as_percent_of_the_mean_size": 4.4, "mean_absolute_difference_in_changes_between_members_as_percent_of_their_mean_size": 4.6}}}]}